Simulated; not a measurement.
{"formula": "Pd13In5", "space_group": "C2/m", "property": "Bader charges", "method": {"name": "r²SCAN, with Bader's analysis of the density", "program": "our DFT code", "known_error": "In our tests on over 100 crystals, our DFT code's and VASP's mean charges of an element differed by 0.01 e in the median, and by about 0.3 e at most, in perchlorates, where our DFT code's match a calculation with all the electrons."}, "notes": ["Sites are numbered by element in the order of the structure's list, and are given only where an element's atoms differ by 0.05 e or more.", "A Bader charge is not an oxidation state: in a salt it's usually smaller, and in an alloy it also counts how the atoms share the space.", "Our own script averages the atoms' charges, and gives any maximum of the density on a bond between two like atoms of a non-metal or metalloid to those atoms.", "Electrons between the atoms, as in an electride, count as an atom's unless the density has a maximum there."], "values": {"mean_charges_e": {"Pd": -0.3, "In": 0.79}, "charges_of_unlike_sites_e": {"Pd1": -0.33, "Pd2": -0.37, "Pd3": -0.31, "Pd4": -0.19, "Pd5": -0.31, "Pd6": -0.34, "Pd7": -0.29}, "mean_basin_volumes_Å3": {"Pd": 16.7, "In": 14.9}}, "structure": {"cell": {"a": 25.55, "b": 4.131, "c": 5.634, "beta": 101.38}, "sites": [["Pd", "2a", 0, 0, 0], ["Pd", "4i", 0.1124, 0, 0.5911], ["Pd", "4i", 0.2178, 0, 0.1045], ["Pd", "4i", 0.224, 0, 0.6041], ["Pd", "4i", 0.3344, 0, 0.6784], ["Pd", "4i", 0.44, 0, 0.1907], ["Pd", "4i", 0.4468, 0, 0.6946], ["In", "2c", 0, 0, 0.5], ["In", "4i", 0.1071, 0, 0.0992], ["In", "4i", 0.3266, 0, 0.1864]], "relaxed_in": "r²SCAN", "starting_structure": "a guess, made by putting other elements into another crystal's structure, and relaxing or resizing it with learned potentials"}, "ground_state": {"method": "r²SCAN", "program": "our DFT code", "energy_above_hull_meV_per_atom": 19, "magnetic_order": "none"}, "run_times": {"this_property": ["Our DFT code, r²SCAN single point with Bader charges (18 atoms, 288 k-points): 46 s on 16 vCPUs (Intel Xeon)."]}}